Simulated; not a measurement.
{"formula": "Ti4Mn", "space_group": "I4/m", "property": "orbital make-up of the electronic states", "method": {"name": "r²SCAN, with Löwdin's projections of the states", "program": "our DFT code", "known_error": "In our tests on 61 crystals, our DFT code and VASP agreed within 0.05 eV on a centre and 1 point on a share nine times in ten, but another choice of orbitals often changes a share by 10 to 60% of itself, and typically moves a centre by 0.1 eV, or by 0.3 for an early metal's d and 0.7 for a metal's p."}, "notes": ["Our DFT code projects the states on free atoms' orbitals, made orthogonal by Löwdin's method, and our own script averages over energy, so counts and shares are approximate.", "A shell's centre is the mean energy of the middle 80% of its filled states, over all its element's atoms, and its marks are the means around their 10% and 90% points. Its count includes its share of the bonds, so a formally empty shell has one too.", "Energies are from the Fermi level, and states are counted down to −12 eV, or −17 for Ti 3d. A shell may have gaps between its marks, so its centre is a mean and needn't be a level. Weight in a distant band can pull a mark far out, and the centre too.", "Densities of states are of both spins, and are converged to about 5%, except beside narrow peaks and in dips. Those at the Fermi level are averaged over about 0.1 eV, so beside a steep edge they take in its tail.", "The rest of the states lies in shells that aren't named, such as most elements' outer s, or in no orbital, as between the atoms. Most metals' empty p shells aren't projected on, so their neighbours' counts and shares take in part of that weight."], "structure": {"cell": {"a": 7.183, "c": 3.023}, "sites": [["Ti", "8h", 0.2287, 0.4137, 0], ["Mn", "2a", 0, 0, 0]], "relaxed_in": "r²SCAN", "starting_structure": "a guess, made by putting other elements into another crystal's structure, and relaxing or resizing it with learned potentials"}, "values": {"filled_shells": {"Ti 3d": {"electrons_per_atom": 3.0, "centre_eV": -1.41, "lower_mark_eV": -2.8, "upper_mark_eV": -0.3}, "Mn 3d": {"electrons_per_atom": 6.1, "centre_eV": -1.55, "lower_mark_eV": -2.7, "upper_mark_eV": -0.7}}, "states_at_the_fermi_level_per_eV_per_atom": 1.07, "mean_states_per_eV_per_atom_in_ranges_from_the_fermi_level": {"−1.5 to 0 eV": 1.52, "−0.3 to 0 eV": 1.08, "0 to 0.3 eV": 1.17, "0 to 1.5 eV": 1.08}, "shares_at_the_fermi_level_percent": {"Ti 3d": 80, "Mn 3d": 6, "the rest": 14}, "states_at_the_fermi_level_per_eV_per_atom_of_its_element": {"Ti 3d": 1.07, "Mn 3d": 0.33}}, "ground_state": {"method": "r²SCAN", "program": "our DFT code", "energy_above_hull_meV_per_atom": 13, "magnetic_order": "none"}, "notes_on_the_results": {"notes": ["Within 1.5 eV of the Fermi level the density of states, per eV and atom and averaged over about 0.1 eV, is highest (2.34) at −1.10 eV. It stays above half of that from −1.53 to −0.78 eV, which reaches beyond those 1.5 eV. Within 1.5 eV of the Fermi level it is lowest (0.63) at +0.75 eV."]}, "run_times": {"this_property": ["Our DFT code, r²SCAN single point with density of states (5 atoms, 13×13×13 k-mesh, 23×23×23 k-mesh for the density of states): 26 s on 16 vCPUs (AMD EPYC)."]}}